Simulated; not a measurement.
{"reaction": "OsO4 + SiH4 → OsH(O)3(SiH3O)", "what": "Addition in the gas: the Si–H bond of SiH4 adds across Os=O, with H going to Os.", "about": "One reaction of two uncharged molecules in the gas. The first is a precursor for atomic layer or chemical vapour deposition, a fragment of one or the product of its earlier exchanges, and the other a co-reactant, etchant, by-product or radical that it may meet. Such reactions run where doses overlap, and are only analogues of those on a surface. The reaction was listed by rule, so the same pair may react faster in another way, and its molecules may never have been made. Each is taken as a monomer, though some, such as BH3 and many of Al's, dimerise. Formulas show which atoms are joined, and no multiple bonds.", "method": {"program": "PySCF 2.15.1, in Gaussian basis sets with density fitting. Elements beyond Kr have scalar-relativistic core potentials, and lighter ones no relativity.", "search": "The learned potential OrbMol-v2 searched each molecule's shapes, conformers and spins. It sought the path from random guesses with the bonds half made, and by drawing the free molecules together, and followed each saddle down on both sides. Isomers of one complex are taken to interconvert freely.", "structures": "The lowest few forms of each molecule and the lowest path's saddles were relaxed in ωB97X-D3(BJ), in def2-TZVP with def2-SVP on C and H. So were that path's intermediates, and the reactants' complex and the deepest one where the potential binds them by over 34 kJ/mol, in one whole spin. That functional also gave the harmonic vibrations (by finite differences), the dipoles, the Mayer bond orders and the Hirshfeld charges, whose free atoms are spherical, spin-restricted Hartree–Fock ones.", "energies": "Single points on those structures in def2-TZVPD, with no counterpoise correction. ωB97M-V is the main method, and each molecule has the spin that is lowest in it. Open shells are unrestricted, and so is a singlet saddle, pair's complex or molecule with a partly filled d shell, where ωB97X-D3(BJ) finds that lower. Those states were tested for stability only in that functional, from which the others start. The d⁰ molecules of Cr, Ru and Os were tested too, unless a doubt says otherwise, but are taken as open shells only where all four functionals prefer that by 8 kJ/mol or more, since exact exchange favours it. Other singlet molecules are restricted and untested. r²SCAN has no exact exchange, and usually puts barriers too low. Spin–orbit coupling is left out, but for the levels of free O, OH and halogen atoms, which are from separate first-order PBE0 runs in our DFT code.", "CCSD(T)": "On restricted Hartree–Fock orbitals with a frozen core, in def2-TZVPP, plus MP2's change on going to def2-QZVPP. It isn't extrapolated to a complete basis. Transition metals' outer s and p shells, and the d shells of Ga to Br and In to I, are correlated in these valence bases with no counterpoise correction, which overbinds their saddles and complexes (by up to 26 kJ/mol, or 39%, in a few tests in MP2).", "thermal_terms": "Ideal gases at 1 bar, of rigid rotors with unscaled harmonic vibrations, each in one conformer. The entropy of modes under about 100 cm⁻¹ is damped by Grimme's formula. All the methods share these terms.", "rates": "Transition-state theory from the free reactants over each saddle, with Eckart's tunnelling. That is in series with their meeting, as hard spheres 5 Å across, and with the products' parting, by detailed balance with such a meeting (or for a single product, with its falling apart at kT/h). They're forward rates, in the limit of high pressure, with any complex in a steady state. An error of 10 kJ/mol changes one eightfold at 300 °C. The shared entropies' error can be tenfold too, and isn't in the spread."}, "known_errors": ["Against measurements on small molecules, ωB97M-V missed three of our five marks. Its reaction enthalpies are off by 7 kJ/mol on average (8%) in 27 cases with no transition metal, which passed, and by 20 (24%) in 14 with one, which missed. Its 16 rates of abstraction are off threefold on average, which passed. Its 12 other rates are off twentyfold, and their changes between like cases by 106%, which missed. The worst are its only two of transition metals: Ti(NMe2)4 with NH3 is ten million times too slow, for no known reason, and Fe(CO)4 with H2, which changes spin, 20,000 times too fast. Its 20 activation energies are off by 7 kJ/mol (42%), which missed. In that order CCSD(T), which lacks that Ti case, is off by 6%, 16%, elevenfold, eightfold and 21%. Four more cases have no calculated rate. Nearly all the rates are of silanes and germanes, and none is of Mo, W, Ru, Rh or Ir, nor of an exchange between centres, a silylation, an addition to an oxo or a transfer of O.", "In 47 random cases with a rate, most of them small, a separate search from other random starts gave one over ten times higher in 1 (2%), by 300,000 times, and over ten times lower in 2.", "DFT refines only the potential's lowest saddle for a stage, unless that fails. "], "molecules": {"OsO4": {"spin": "singlet", "charges_e": ["Os +0.97"], "dipole_D": 0.0, "symmetry_number": 12}, "SiH4": {"spin": "singlet", "reacting_bonds": ["Si–H 1.48 Å, order 0.96"], "charges_e": ["Si +0.29"], "dipole_D": 0.0, "symmetry_number": 12}, "OsH(O)3(SiH3O)": {"spin": "singlet", "reacting_bonds": ["Os–H 1.63 Å, order 0.87", "Si–O 1.65 Å, order 1.07"], "charges_e": ["Os +0.86", "Si +0.38"], "dipole_D": 2.04, "symmetry_number": 1}}, "the_parted_bond_in_the_product": "Si–H 2.77 Å, order 0.00", "reaction_enthalpy_at_298_K_kJ_mol": {"ωB97M-V": -15.9, "PW6B95-D3(BJ)": -10.2, "PBE0-D3(BJ)": -9.6, "r²SCAN-D4": -4.2, "CCSD(T)": -7.8, "range": "11.7 kJ/mol, 123% of their mean size", "signs": "agree"}, "of_which_zero_point_kJ_mol": 10.1, "reaction_entropy_at_298_K_J_mol_K": -109.9, "ωB97M-V_reaction_free_energy_at_1_bar_kJ_mol": {"100 °C": 25.8, "200 °C": 37.6, "300 °C": 49.3, "400 °C": 61.0}, "paths": [{"whole_spin": "singlet", "tries": 192, "path": "The lowest found. A lower one may exist.", "stages": [{"saddle_between": "the reactants' complex and the product, by descents in DFT", "imaginary_mode_cm-1": "426i", "enthalpy_over_the_free_reactants_at_298_K_kJ_mol": {"ωB97M-V": 137.3, "PW6B95-D3(BJ)": 127.5, "PBE0-D3(BJ)": 125.7, "r²SCAN-D4": 124.5, "CCSD(T)": 130.3, "range": "12.8 kJ/mol, 10% of their mean size", "signs": "agree"}, "of_which_zero_point_kJ_mol": 7.8, "entropy_at_298_K_J_mol_K": -125.8, "parting": ["Si–H 1.67 Å, order 0.52"], "forming": ["Os–H 1.87 Å, order 0.37", "Si–O 1.90 Å, order 0.57"], "other_bonds_between_the_two": ["Os–Si 2.87 Å, order 0.21"], "charge_on_the_first_reactants_atoms_e": 0.01, "structure_Å": "Os 0.00 0.00 0.00; O 0.26 1.66 -0.11; O 1.53 -0.70 -0.14; O -0.34 -0.67 1.63; O -0.86 -0.60 -1.32; Si -2.08 -0.01 1.98; H -2.74 -1.30 1.71; H -1.61 0.23 3.37; H -3.17 1.03 1.87; H -1.71 0.59 0.46"}]}], "rates": {"°C": [100, 200, 300, 400], "log10_rate_constant_cm3_per_molecule_and_s": {"ωB97M-V": [-32.2, -28.0, -25.2, -23.2], "PW6B95-D3(BJ)": [-30.8, -26.9, -24.3, -22.5], "PBE0-D3(BJ)": [-30.6, -26.7, -24.1, -22.3], "r²SCAN-D4": [-30.4, -26.6, -24.0, -22.2], "CCSD(T)": [-31.2, -27.2, -24.6, -22.7], "range": [1.8, 1.4, 1.2, 1.0]}, "ωB97M-V_log10_chance_per_collision": [-22.8, -18.6, -15.9, -14.0], "ωB97M-V_limited_at_300_°C_by": "a saddle", "ωB97M-V_tunnelling_factor_at_the_highest_saddle": [1.1, 1.1, 1.1, 1.0]}, "doubts": ["A single product has to lose its energy in collisions, so at a reactor's low pressure the rate can be far lower, or the product may fall apart in another way.", "Some of these results are doubtful; see the notes after them."], "notes_on_the_results": {"doubts": ["In ωB97X-D3(BJ) OsH(O)3(SiH3O) has a singlet form at least 222 kJ/mol lower, in which a new H–O bond has formed, so it may not last."]}, "run_times": ["search over shapes, conformers and spins, with the learned potential OrbMol-v2, 3 runs (5 to 10 atoms): 13 to 46 s each on 4 vCPUs (AMD EPYC, Intel Xeon).", "ωB97X-D3(BJ) relaxations and vibrations, and single points in four functionals, in PySCF, 4 runs (5 to 10 atoms): 267 to 1,652 s each on 8 vCPUs (AMD EPYC, Intel Xeon).", "ωB97X-D3(BJ) relaxations and vibrations, and single points in four functionals, in PySCF (5 atoms): 24 s on 4 vCPUs (AMD EPYC).", "search for a reaction's path, with the learned potential OrbMol-v2, 2 runs (10 atoms): 91 to 243 s each on 16 vCPUs (Intel Xeon).", "ωB97X-D3(BJ) saddle search and vibrations, and single points in four functionals, in PySCF (10 atoms): 1,304 s on 8 vCPUs (AMD EPYC).", "CCSD(T) in a triple-zeta basis, and MP2 in that and a quadruple-zeta one, in PySCF, 2 runs (10 atoms): 1,035 to 1,116 s each on 16 vCPUs (AMD EPYC).", "CCSD(T) in a triple-zeta basis, and MP2 in that and a quadruple-zeta one, in PySCF (5 atoms): 226 s on 8 vCPUs (Intel Xeon).", "CCSD(T) in a triple-zeta basis, and MP2 in that and a quadruple-zeta one, in PySCF (5 atoms): 38 s on 4 vCPUs (AMD EPYC)."]}